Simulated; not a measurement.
{"property": "nucleation of a metal on a surface: a small cluster, flat against heaped", "metal": "Zn", "atoms": 3, "substrate": "bare cubic TaN(100), distorted", "series": ["Zn clusters on bare cubic TaN(100), distorted, by the number of atoms", "Clusters of 3 atoms on bare cubic TaN(100), distorted, by the metal", "Clusters of 3 Zn atoms, by the substrate"], "slab": "The slab was cut from the bulk crystal, with 3 atomic layers. The lowest is held at the bulk's places. Its cell has 96 atoms. Real cubic TaN has vacancies. This perfect, thin slab distorts, which in r²SCAN+rVV10 lifts one top N in four and lowers the energy by about 0.17 eV for each top Ta. That pattern is this cell's, not a measured one, and another functional or an adsorbate can change it. ", "method": "Plane-wave PAW DFT, with a dipole correction, a 3×3 k-mesh and 0.15 eV of Gaussian smearing, from which the energies are extrapolated to none. PBEsol (cutoff 510 eV) chose the structures. r²SCAN+rVV10 (510 eV) and RPBE (510 eV) relaxed those again wherever they give a value, with no wider search. All are on r²SCAN+rVV10's lattice. In the DFT code each final energy had a search for lower electronic states with collinear spins, which doesn't try every magnetic order. There is no spin–orbit, zero-point or thermal term, and no vibrations were calculated. The free atom is in each method's lowest state, which needn't be the real atom's.", "search": "The learned potentials PET-MAD-S v1.6.0 and PET-OMat-S v1.0.0 (with D3) and a third one relaxed 370 random, grown and altered starts, and any that split or came within 4.3 Å of its periodic image was dropped. PBEsol at 450 eV on a 2×2 k-mesh shifted off Γ began to relax 13 of their low structures, and went on with 5, of which 2 had the full settings. A potential also chose some of the relaxations' steps, but every structure here ends on DFT's own forces (at most 0.06 eV/Å, or 0.08 in the other relaxed methods).", "definitions": "A cluster is heaped if an atom sits on top of others, or stands over 1.2 Å above one and clearly further from the slab, so an upright one counts. Any other is called flat, and can be tilted, puckered or even three-dimensional. Either may be a saddle. One under which a bond of the slab has parted counts apart, as reacted. Reactions, alloying and defects weren't searched for. But for their difference, the energies are of the lower of flat and heaped, and a positive binding is a gain.", "known_errors": "This method missed our own marks against measurements. In r²SCAN+rVV10, dimers' binding on metals had a median error of 47% (0.09 eV; always guessing the measured median gives 34%), too strong in 6 of 14, with the right sign in 10 of 11 changes over 0.1 eV. Lone atoms' binding, nearly all on metals, had a median error of 26% (0.53 eV; always guessing the measured median gives 15%), too strong in 21 of 26, with the right sign in 48 of 62 changes over 0.1 eV. Whether the flat cluster of six is the lower gave the observed wetting in 50 of 59 pairs, and wrongly said 'wets' in 9 and 'does not wet' in 0, while guessing that metals alone are wetted gets 50. No nitride, silica or passivated face was among these. A search of twice the effort from another seed, on 25 random pairs of this sort, ended over 0.1 eV lower for 8 of 129 structures and as much higher for 1 (by at most 1.2 eV, or 11% of that one's binding against free atoms). It found 6 forms that the first hadn't, and missed 3. With a denser mesh (and a metal one layer thicker) or a wider sheet, the binding per atom of 12 clusters of four against free atoms moved by at most 0.09 eV (2%). Heaped less flat moved by at most 0.11 eV (10% of its mean size), but for one case whose new search missed the lowest heap, by 2.0 eV.", "doubts": ["Some of these results are doubtful; see the notes after them."], "energies_eV": {"heaped less flat, for the whole cluster (positive if flat is lower)": {"PBEsol": 0.63, "r²SCAN+rVV10": 0.7, "RPBE": 0.28}, "binding per atom, against lone adatoms": {"PBEsol": 0.32, "r²SCAN+rVV10": 0.29, "RPBE": 0.2}, "binding of the last atom, against a lone adatom": {"PBEsol": 0.49, "r²SCAN+rVV10": 0.57, "RPBE": 0.38}, "energy per atom over the bulk metal": {"PBEsol": 0.57, "r²SCAN+rVV10": 0.59, "RPBE": 0.39}, "binding per atom, against free atoms": {"PBEsol": 1.01, "r²SCAN+rVV10": 1.1, "RPBE": 0.35}}, "agreement_on_the_sign": {"heaped less flat, for the whole cluster (positive if flat is lower)": "all 3 methods agree", "binding per atom, against lone adatoms": "all 3 methods agree"}, "structures_in_PBEsol": {"surface_cell_ang": [[12.41, 0.0], [0.0, 12.41]], "flat": {"shape": "a line", "raised_atoms": 0, "distances_between_neighbours_ang": [2.45, 2.46], "each_atom's_nearest_in_the_slab_ang": ["N 2.42", "N 2.89, N 2.92, Ta 2.95, Ta 2.96", "N 2.45"], "heights_over_the_clean_slab's_highest_atom_but_H_ang": [1.89, 2.1, 1.91], "largest_move_of_a_slab_atom_but_H_ang": 0.37, "bader_charge_e": -0.22, "atoms'_Hirshfeld_moments_muB": [0.0, 0.0, 0.0], "moment_of_the_cell_muB": 0.0, "work_function_eV": 3.74, "binding_within_the_cluster_lifted_off_and_frozen_eV": 0.06, "binding_of_that_frozen_cluster_to_the_slab_eV": 2.98, "distance_to_its_periodic_image_ang": 7.5, "atoms_from_its_middle_ang": ["Zn 0.06 -2.45 -0.08", "Zn 0.00 0.00 0.14", "Zn -0.06 2.45 -0.06"], "nearest_slab_atoms_ang": ["N 0.02 -1.56 -2.33", "N -0.02 1.51 -2.33", "Ta -1.66 3.16 -2.31", "Ta 1.66 -3.21 -2.31", "Ta -1.66 -3.06 -2.31", "Ta 1.66 3.01 -2.31", "Ta 1.67 0.06 -2.30", "Ta -1.67 -0.11 -2.30", "N 0.00 4.66 -2.26", "N -0.01 -4.71 -2.26"]}, "heaped": {"shape": "planar", "raised_atoms": 1, "distances_between_neighbours_ang": [2.57, 2.58, 2.58], "each_atom's_nearest_in_the_slab_ang": ["N 4.60", "N 2.69, Ta 2.84, Ta 2.85, N 2.93", "N 2.69, Ta 2.84, Ta 2.85, N 2.93"], "heights_over_the_clean_slab's_highest_atom_but_H_ang": [4.21, 1.97, 1.97], "largest_move_of_a_slab_atom_but_H_ang": 0.39, "bader_charge_e": -0.21, "atoms'_Hirshfeld_moments_muB": [0.0, 0.0, 0.0], "moment_of_the_cell_muB": 0.0, "work_function_eV": 3.63, "binding_within_the_cluster_lifted_off_and_frozen_eV": 0.54, "binding_of_that_frozen_cluster_to_the_slab_eV": 1.87, "distance_to_its_periodic_image_ang": 9.8, "atoms_from_its_middle_ang": ["Zn -0.06 0.00 1.49", "Zn 0.03 1.29 -0.75", "Zn 0.03 -1.29 -0.75"], "nearest_slab_atoms_ang": ["N 0.03 0.00 -3.11", "Ta 1.65 1.63 -3.06", "Ta 1.65 -1.63 -3.06", "Ta -1.65 -1.47 -3.05", "Ta -1.65 1.47 -3.05", "N 0.00 3.15 -3.01", "N 0.00 -3.15 -3.01"]}}, "lone_adatom": {"binding_against_the_free_atom_eV": {"PBEsol": 0.69, "r²SCAN+rVV10": 0.81, "RPBE": 0.15}, "in_PBEsol": {"each_atom's_nearest_in_the_slab_ang": ["N 2.71, N 2.72, Ta 2.80, Ta 2.82"], "heights_over_the_clean_slab's_highest_atom_but_H_ang": [1.91], "largest_move_of_a_slab_atom_but_H_ang": 0.08, "bader_charge_e": -0.06, "atoms'_Hirshfeld_moments_muB": [0.0], "moment_of_the_cell_muB": 0.0, "work_function_eV": 3.51}}, "free_atom's_unpaired_electrons": {"PBEsol": 0.0, "r²SCAN+rVV10": 0.0, "RPBE": 0.0}, "bulk_metal_cohesive_energy_eV": {"PBEsol": 1.58, "r²SCAN+rVV10": 1.69, "RPBE": 0.74}, "clean_slab_in_PBEsol": {"work_function_eV": 3.39}, "other_runs": "Those of the lone adatom, the clean slab and the other references are in this pair's record of two atoms, and each smaller cluster's in its own.", "notes_on_the_results": {"doubts": ["The clean slab is magnetic in r²SCAN+rVV10, which may be an artefact, and the energies there include whatever of that magnetism the metal quenches."]}, "run_times": ["relaxations with a learned potential, and not DFT, 4 runs (99 atoms): 1 to 22 s each on one shared H100.", "search for a cluster's structures on the learned potential PET-MAD-S v1.6.0 (99 atoms): 380 s on 8 vCPUs (Intel Xeon).", "search for a cluster's structures on the learned potential PET-OMat-S v1.0.0 (99 atoms): 319 s on 8 vCPUs (AMD EPYC).", "PBEsol points of a first look at a cluster, in the DFT code, 4 runs (99 atoms): 138 to 259 s each on 8 vCPUs (AMD EPYC, AMD EPYC 9755, Intel Xeon).", "PBEsol points of a first look at a cluster (first steps chosen on PET-MAD-S v1.6.0, corrected to them), in the DFT code, 4 runs (99 atoms): 130 to 192 s each on 8 vCPUs (AMD EPYC).", "PBEsol points of a first look at a cluster (first steps chosen on PET-OMat-S v1.0.0, corrected to them), in the DFT code, 5 runs (99 atoms): 119 to 257 s each on 8 vCPUs (AMD EPYC, Intel Xeon).", "PBEsol points that relax a cluster (first steps chosen on PET-MAD-S v1.6.0, corrected to them), in the DFT code, 2 runs (99 atoms): 158 to 321 s each on 8 vCPUs (AMD EPYC).", "PBEsol points that relax a cluster, in the DFT code (99 atoms): 266 s on 8 vCPUs (AMD EPYC).", "PBEsol points that relax a cluster (first steps chosen on PET-OMat-S v1.0.0, corrected to them), in the DFT code (99 atoms): 679 s on 8 vCPUs (AMD EPYC).", "PBEsol points that relax a cluster, with the search for lower states, in the DFT code, 2 runs (99 atoms): 594 to 717 s each on 32 vCPUs (AMD EPYC).", "r²SCAN+rVV10 points that relax a cluster, with the search for lower states, in the DFT code, 2 runs (99 atoms): 3,090 to 4,183 s each on 32 vCPUs (AMD EPYC).", "RPBE points that relax a cluster, with the search for lower states, in the DFT code, 2 runs (99 atoms): 1,281 to 2,923 s each on 32 vCPUs (AMD EPYC, Intel Xeon).", "PBEsol single points of a cluster lifted off its slab, with the search for lower states, in the DFT code, 2 runs (3 atoms): 10 to 11 s each on 8 vCPUs (AMD EPYC 9755)."]}